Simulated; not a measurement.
{"material": "a (001) superlattice of perovskite SrTiO₃ and LaAlO₃, with 2 and 2 planes of cations in turn, stress-free", "wanted": "its energy against competing phases", "series": ["a (001) superlattice of perovskite SrTiO₃ and another oxide, with 2 and 2 planes of cations in turn, stress-free: that oxide changes", "a (001) superlattice of perovskite SrTiO₃ and LaAlO₃, stress-free: the number of planes of each changes", "a (hkl) superlattice of perovskite SrTiO₃ and LaAlO₃, with 2 and 2 planes of cations in turn, stress-free: the layers' plane changes"], "method": "Plane-wave PAW DFT in VASP 6.6.1 (a patched build, r10), at 0 K and without spin, in a neutral periodic cell, Sr₄La₄Ti₄Al₄O₂₄. It has a cutoff of 600 eV, mostly the GW potentials, a correction for Pulay stress, and 8 k-points, moved a quarter of a step off Γ. The learned potential PET-MAD searched for distortions from 34 shaken starts, and PBEsol relaxed its lowest minimum. Each functional relaxed the atoms and the lattice itself, and went on downhill wherever a vibration at Γ was unstable, alone or with a strain, whose stiffness was taken from the learned potential. So only distortions with this cell's period were tried. Each other phase has its own search and relaxations, in a cell and on a k-mesh of its own. HSE06's energies are for the r²SCAN+rVV10 structures, as PBEsol's on a fine k-mesh plus the hybrid's change from it on a coarse one.", "definitions": "A formula unit is that of the undoped host, SrTiO₃, with its share of any added or missing atoms. Energies have no zero-point or thermal part, and no surfaces. A cell's framework is the bonds of the cations on Ti's sites, up to 1.3 times each one's mean length. The cell counts as its phase while it keeps most of the ideal framework's bonds, gains few others, and keeps roughly its shape, so it may be tilted, distorted, or rebuilt around a dopant. Coordinations are Hoppe's effective ones. Other compounds of these elements, which weren't tried, may lie lower.", "known_errors": ["These energies have no check against measurements for such oxides.", "No superlattice has a check against measurements.", "In four cases, finer k-meshes moved these energies by up to 1.5 meV per formula unit (6% of that difference), and HSE06's by up to 4 meV (1% of that one).", "The learned potential slightly favours polar forms. Of the first 135 cells that were searched again from another seed, two ended lower, by 1 and 4 meV per formula unit. "], "a_formula_unit_could_split_into": {"perovskite SrTiO₃": 0.5, "perovskite LaAlO₃": 0.5}, "its energy over the compounds into which it could split, in meV per formula unit": {"r²SCAN+rVV10": 43.3, "PBEsol": 35.7, "LDA": 34.6, "HSE06": 45.4, "methods_agree_on_the_sign": "yes"}, "each_phase_in_r²SCAN+rVV10": {"perovskite": {"space_group": "P4bm", "a_b_c_A": [3.828, 3.828, 3.869], "volume_per_formula_unit_A3": 56.69, "mean_bond_A_and_coordination": {"Sr": [2.704, 11.1], "La": [2.655, 11.1], "Ti": [1.934, 5.7], "Al": [1.908, 6.0]}, "framework's_bonds": {"ideal": 48, "lost": 0, "new": 0}, "largest_shift_from_an_ideal_site_A": 0.37, "HSE06_gap_eV": 3.18}, "perovskite SrTiO₃": {"space_group": "Cc", "a_b_c_A": [3.899, 3.899, 3.894], "volume_per_formula_unit_A3": 59.2, "mean_bond_A_and_coordination": {"Sr": [2.743, 11.7], "Ti": [1.949, 5.9]}, "framework's_bonds": {"ideal": 24, "lost": 0, "new": 0}, "largest_shift_from_an_ideal_site_A": 0.13, "HSE06_gap_eV": 3.49}, "perovskite LaAlO₃": {"space_group": "Imma", "a_b_c_A": [3.784, 3.775, 3.784], "volume_per_formula_unit_A3": 54.04, "mean_bond_A_and_coordination": {"La": [2.65, 11.4], "Al": [1.896, 6.0]}, "framework's_bonds": {"ideal": 24, "lost": 0, "new": 0}, "largest_shift_from_an_ideal_site_A": 0.18, "HSE06_gap_eV": 5.15}}, "run_times": ["a search with the learned potential PET-MAD, 3 runs (20 to 40 atoms): 97 to 165 s each on 16 vCPUs (AMD EPYC).", "PBEsol relaxation in VASP, 2 runs (40 atoms): 242 to 347 s each on 32 vCPUs (AMD EPYC, Intel Xeon).", "PBEsol forces on displaced atoms in VASP, 3 runs (40 atoms): 930 to 1,709 s each on 32 vCPUs (AMD EPYC, Intel Xeon).", "r²SCAN+rVV10 relaxation in VASP, 2 runs (40 atoms): 666 to 1,588 s each on 32 vCPUs (AMD EPYC, Intel Xeon).", "PBEsol permittivity and Born charges by perturbation theory in VASP, 2 runs (40 atoms): 1,504 to 1,601 s each on 32 vCPUs (AMD EPYC).", "r²SCAN+rVV10 forces on displaced atoms in VASP, 4 runs (40 atoms): 783 to 2,198 s each on 32 vCPUs (AMD EPYC).", "r²SCAN+rVV10 relaxation under constant forces in VASP, 3 runs (40 atoms): 855 to 1,670 s each on 32 vCPUs (AMD EPYC, Intel Xeon).", "r²SCAN+rVV10 levels on a fine mesh in VASP (40 atoms): 400 s on 32 vCPUs (Intel Xeon).", "PBEsol relaxation under constant forces in VASP, 2 runs (40 atoms): 253 to 310 s each on 32 vCPUs (AMD EPYC).", "PBEsol levels on a fine mesh in VASP, 2 runs (40 atoms): 229 to 459 s each on 32 vCPUs (AMD EPYC).", "LDA relaxation in VASP (40 atoms): 447 s on 32 vCPUs (AMD EPYC).", "LDA forces on displaced atoms in VASP, 2 runs (40 atoms): 220 to 1,506 s each on 32 vCPUs (AMD EPYC).", "LDA permittivity and Born charges by perturbation theory in VASP (40 atoms): 1,109 s on 32 vCPUs (AMD EPYC).", "LDA relaxation under constant forces in VASP, 2 runs (40 atoms): 300 to 444 s each on 32 vCPUs (AMD EPYC).", "LDA levels on a fine mesh in VASP (40 atoms): 233 s on 32 vCPUs (Intel Xeon).", "HSE06 single point in VASP, 3 runs (20 to 40 atoms): 255 to 1,409 s each on 32 vCPUs (AMD EPYC).", "dielectric-dependent hybrid single point in VASP (40 atoms): 1,506 s on 32 vCPUs (Intel Xeon).", "PBEsol relaxation in VASP, 6 runs (20 atoms): 97 to 380 s each on 16 vCPUs (AMD EPYC, Intel Xeon).", "PBEsol forces on displaced atoms in VASP, 4 runs (20 atoms): 868 to 1,289 s each on 16 vCPUs (AMD EPYC, Intel Xeon).", "r²SCAN+rVV10 relaxation in VASP, 3 runs (20 atoms): 293 to 1,237 s each on 16 vCPUs (AMD EPYC).", "PBEsol permittivity and Born charges by perturbation theory in VASP, 2 runs (20 atoms): 805 to 1,308 s each on 16 vCPUs (AMD EPYC).", "r²SCAN+rVV10 forces on displaced atoms in VASP, 5 runs (20 atoms): 537 to 840 s each on 16 vCPUs (AMD EPYC).", "LDA relaxation in VASP, 2 runs (20 atoms): 229 to 856 s each on 16 vCPUs (AMD EPYC).", "LDA forces on displaced atoms in VASP, 3 runs (20 atoms): 135 to 360 s each on 16 vCPUs (AMD EPYC).", "PBEsol levels on a fine mesh in VASP, 2 runs (20 atoms): 130 to 176 s each on 16 vCPUs (AMD EPYC)."]}